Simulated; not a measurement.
{"formula": "Sr2SnSe2S2", "space_group": "P2_1/m", "property": "Bader charges", "method": {"name": "r²SCAN+rVV10, with Bader's analysis of the density", "program": "our DFT code", "known_error": "In our tests on over 100 crystals, our DFT code's and VASP's mean charges of an element differed by 0.01 e in the median, and by about 0.3 e at most, in perchlorates, where our DFT code's match a calculation with all the electrons."}, "notes": ["A Bader charge is not an oxidation state: in a salt it's usually smaller, and in an alloy it also counts how the atoms share the space.", "Our own script averages the atoms' charges, and gives any maximum of the density on a bond between two like atoms of a non-metal or metalloid to those atoms.", "The values leave out spin–orbit coupling.", "The remaining notes are on the crystal's structure and ground state.", "The gap in r²SCAN+rVV10 is typically 20 to 30% too narrow, by our tests."], "caution": "The crystal's structure or ground state is in some doubt; see the notes after the results.", "structure": {"cell": {"a": 7.109, "b": 6.882, "c": 8.317, "beta": 107.14}, "sites": [["Sr", "2e", 0.2206, 0.25, 0.0589], ["Sr", "2e", 0.2201, 0.25, 0.5516], ["Sn", "2e", 0.7567, 0.25, 0.1888], ["Se", "2e", 0.5773, 0.25, 0.4035], ["Se", "2e", 0.5699, 0.25, 0.8848], ["S", "4f", 0.005, 0.4923, 0.7508]], "relaxed_in": "r²SCAN+rVV10", "starting_structure": "a guess, made by putting other elements into a known structure and scaling its cell"}, "values": {"mean_charges_e": {"Sr": 1.56, "Sn": 1.38, "Se": -1.06, "S": -1.19}, "mean_basin_volumes_Å3": {"Sr": 19.5, "Sn": 18.1, "Se": 38.0, "S": 30.6}}, "ground_state": {"method": "r²SCAN+rVV10", "program": "our DFT code", "energy_above_hull_meV_per_atom": 40, "magnetic_order": "none"}, "notes_on_the_results": {"notes": ["The remaining notes are on the crystal's structure and ground state.", "The crystal's relaxation moved far from the starting structure."]}, "run_times": {"this_property": ["Our DFT code, r²SCAN+rVV10 single point with Bader charges (14 atoms, 96 k-points): 14 s on 16 vCPUs (AMD EPYC)."]}}